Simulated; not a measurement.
{"material": "F-43m NbFeSb(110) on Pbcn MgTe₂O₅(001)", "family": "junctions of semiconductors and insulators", "design": {"substrate": "MgTe2O5", "film": "NbFeSb", "fit": 1}, "method": "One abrupt interface between two stoichiometric slabs in vacuum, at 0 K, with the film strained to the substrate. Indices are on the axes of each space group's standard setting. Each crystal was relaxed beforehand in r²SCAN+rVV10 in VASP. The learned potential PET-MAD ranked its faces and endings, and with D3 chose the arrangement, and but for magnetic metals and some other magnets set the film's thinning and inner displacements and each slab's far face, which DFT holds as they are. r²SCAN+rVV10 in our DFT code (PAW, 480 eV, dipole correction) relaxed up to 6 Å on each side of the interface, and the same atoms of each slab alone, for up to three pairs of endings. The values are those of the pair with the highest work of separation less the cost of its two cuts, which is the potential's less what the bare slabs gain in DFT. Band edges are those of the unstrained bulk crystals in HSE06, plus any spin–orbit shift from r²SCAN in VASP, lined up by the atoms' potentials in each slab's middle, and followed to the interface along any field there.", "check_against_measurements": {"summary": "The valence offsets were compared with published measurements on 103 pairs, whatever face was measured, and the conduction offsets on 40, many of them derived from measured gaps. They were 0.91 and 0.93 eV off (root mean square). Half of the valence offsets were within 0.38 eV, but 19 missed by over 1 eV, and the worst by 3.9 eV. Sorted afterwards, those with a face that is said to be made neutral by a partly filled plane, or with a warning of a field, did no better than predicting no change, and those with a gap of over 6 eV were about 1.2 eV off. The work and the dipole are unchecked. About a fifth of the library was added after this comparison: most of its magnets, ordered alloys and semimetals, every crystal of over 24 atoms, and those with Pr, Nd or a noble gas.", "properties": {"valence offset": {"bar": "missed, with a mean error in a change of 0.92 eV, against a bar of 0.35 and 1.76 for predicting no change", "least_change_taken_as_resolved": "0.95 eV"}, "conduction offset": {"bar": "missed, with a mean error in a change of 0.70 eV, against a bar of 0.35 and 1.42 for predicting no change", "least_change_taken_as_resolved": "0.95 eV"}}}, "known_limit": "Our DFT code often warns that a k-mesh, which is shifted off Γ, lacks the crystal's symmetry. For 107 bulk crystals with that warning, the HSE06 gaps were within 0.1 eV of VASP's. Its effect on the slabs is untested.", "warnings": ["Only those faces of MgTe₂O₅ that have small cells were tried, so it may have one of lower energy.", "Nothing tests how far the two crystals would react in time, or whether this interface could be grown. Other faces, endings or oxygen contents can give very different values."], "caution": "Some of these results are doubtful; see the notes after them.", "substrate": {"formula": "MgTe2O5", "space_group": "Pbcn", "lattice_lengths_A": [7.217, 10.587, 5.939], "face": "(001)", "cells_in_the_ending": 1, "outer_planes_before_relaxing": "Te₂O₂, O₂ at 1.1 Å, Mg₂O₂ at 1.5 Å, O₂ at 1.8 Å (the cut goes through a plane of Te₄O₂, and leaves it partly filled, with Te₂O₂)", "on_the_relaxed_bare_face": "each element's outermost atom lies at a depth of 0.0 Å for Te, 0.4 Å for O and 1.5 Å for Mg", "hse06_gap_eV": 3.27, "r2scan_rvv10_gap_without_spin_orbit_coupling_eV": 2.68, "spin_orbit_coupling_included": true, "bare_ionisation_energy_eV": 5.12, "bare_electron_affinity_eV": 1.85}, "film": {"formula": "NbFeSb", "space_group": "F-43m", "lattice_lengths_A": [5.91, 5.91, 5.91], "face": "(110)", "cells_in_the_ending": 1, "outer_planes_before_relaxing": "NbFeSb, NbFeSb at 2.1 Å", "on_the_relaxed_bare_face": "each element's outermost atom lies at a depth of 0.0 Å for Sb, 0.3 Å for Nb and 0.3 Å for Fe", "note": "The lattice lengths are the unstrained crystal's, and the bare levels the strained film's.", "hse06_gap_eV": 1.26, "r2scan_rvv10_gap_without_spin_orbit_coupling_eV": 0.75, "spin_orbit_coupling_included": true, "bare_ionisation_energy_eV": 4.71, "bare_electron_affinity_eV": 3.46}, "fit": "3 cells of NbFeSb(110) on 1 of MgTe₂O₅(001), with [1-1-2] along [100], in 76.4 Å² and 211 atoms; the film is strained by +3.4% and −0.3% in the plane and −1.3% along its normal", "values": {"valence_offset_eV": 0.94, "conduction_offset_eV": -1.07, "work_of_separation_J_per_m2": 2.38, "shortest_distance_across_A": 1.83, "interface_dipole_eV": 0.53, "alignment": "straddling (type I), with the lower conduction edge in NbFeSb and the higher valence edge in NbFeSb"}, "standard_errors": {}, "definitions": {"valence_offset_eV": "The film's valence edge less the substrate's.", "conduction_offset_eV": "The film's conduction edge less the substrate's.", "work_of_separation_J_per_m2": "The energy to part the interface into two relaxed slabs, with the film still strained.", "shortest_distance_across_A": "The shortest distance between an atom of the substrate and one of the film.", "interface_dipole_eV": "How far joining raises the film's levels against the substrate's, from where a common vacuum level puts them."}, "search": ["the learned potential PET-MAD, with D3's dispersion, relaxed 32 placings, and has a work of separation of 2.19 J/m² for this one", "MgTe₂O₅ ends, before relaxing and in one cell of its face, in Te₂O₂, O₂ at 1.1 Å, Mg₂O₂ at 1.5 Å, O₂ at 1.8 Å (the cut goes through a plane of Te₄O₂, and leaves it partly filled, with Te₂O₂)", "NbFeSb ends, before relaxing and in one cell of its face, in NbFeSb, NbFeSb at 2.1 Å"], "other_endings": [], "bonding": "shortest distance across 1.83 Å (Nb–O, the film's atom first); contacts within 1.17 times their covalent radii and 0.7 Å of both atoms' shortest: Nb–O 6.5 per nm² at 1.83–2.48 Å, Fe–O 2.6 per nm² at 2.00–2.02 Å, Fe–Te 2.6 per nm² at 2.34–2.54 Å, Sb–Te 1.3 per nm² at 3.13 Å", "structure": {"cell_A": [[7.217, 0.0, 0.0], [0.0, 10.587, 0.0], [0.0, 0.0, 57.6]], "symbols": "Te Te O O O O Mg Mg O O O O O O Te Te Te Te O O O O Mg Mg O O O O O O Te Te Te Te O O O O Mg Mg O O O O O O Te Te Te Te O O O O Mg Mg O O O O O O Te Te Te Te O O O O Mg Mg O O O O O O Te Te Te Te O O O O Mg Mg O O O O O O Te Te Te Te O O O O Mg Mg O O O O O O Te Te Nb Fe Sb Nb Fe Sb Nb Fe Sb Nb Fe Sb Nb Fe Sb Nb Fe Sb Nb Fe Sb Nb Fe Sb Nb Fe Sb Nb Fe Sb Nb Fe Sb Nb Fe Sb Nb Fe Sb Nb Fe Sb Nb Fe Sb Nb Fe Sb Nb Fe Sb Nb Fe Sb Nb Fe Sb Nb Fe Sb Nb Fe Sb Nb Fe Sb Nb Fe Sb Nb Fe Sb Nb Fe Sb Nb Fe Sb Nb Fe Sb Nb Fe Sb Nb Fe Sb Nb Fe Sb Nb Fe Sb Nb Fe Sb Nb Fe Sb", "substrate_atoms": 112, "positions_from_the_learned_potential_A": [[4.75, 9.12, 7.22], [6.07, 3.82, 7.22], [6.33, 9.99, 7.56], [4.5, 4.7, 7.57], [4.92, 7.53, 8.21], [5.9, 2.23, 8.22], [0.07, 0.66, 8.76], [3.53, 5.96, 8.76], [0.08, 4.67, 8.44], [3.53, 9.96, 8.44], [1.46, 2.1, 8.97], [2.14, 7.39, 8.98], [2.52, 4.59, 9.81], [1.08, 9.88, 9.81], [0.97, 3.57, 9.99], [2.63, 8.86, 9.99], [6.29, 6.94, 10.08], [4.53, 1.65, 10.08], [4.69, 6.04, 10.42], [6.14, 0.74, 10.42], [5.9, 8.44, 11.15], [4.93, 3.15, 11.15], [0.02, 9.98, 11.57], [3.59, 4.69, 11.57], [0.02, 5.95, 11.54], [3.59, 0.65, 11.54], [2.18, 3.14, 11.96], [1.42, 8.43, 11.96], [1.07, 0.7, 12.74], [2.53, 5.99, 12.74], [2.65, 1.64, 13.0], [0.96, 6.93, 13.0], [4.57, 8.95, 13.07], [6.26, 3.65, 13.07], [6.14, 9.89, 13.33], [4.68, 4.6, 13.33], [4.99, 7.46, 14.13], [5.84, 2.17, 14.13], [0.0, 0.6, 14.52], [3.61, 5.89, 14.52], [0.0, 4.64, 14.52], [3.61, 9.94, 14.52], [1.38, 2.17, 14.92], [2.23, 7.46, 14.92], [2.53, 4.6, 15.71], [1.07, 9.89, 15.71], [0.96, 3.65, 15.97], [2.65, 8.95, 15.97], [6.26, 6.93, 16.04], [4.57, 1.64, 16.04], [4.68, 5.99, 16.3], [6.14, 0.7, 16.3], [5.84, 8.42, 17.1], [4.99, 3.13, 17.1], [0.0, 9.99, 17.49], [3.61, 4.7, 17.49], [0.0, 5.94, 17.49], [3.61, 0.65, 17.49], [2.23, 3.13, 17.89], [1.38, 8.42, 17.89], [1.07, 0.7, 18.68], [2.53, 5.99, 18.68], [2.65, 1.64, 18.94], [0.96, 6.93, 18.94], [4.57, 8.95, 19.01], [6.26, 3.65, 19.01], [6.14, 9.89, 19.27], [4.68, 4.6, 19.27], [4.99, 7.46, 20.07], [5.84, 2.17, 20.07], [0.0, 0.6, 20.46], [3.61, 5.89, 20.46], [0.0, 4.64, 20.46], [3.61, 9.94, 20.46], [1.38, 2.17, 20.86], [2.23, 7.46, 20.86], [2.53, 4.6, 21.65], [1.07, 9.89, 21.65], [0.96, 3.65, 21.91], [2.65, 8.95, 21.91], [6.26, 6.93, 21.98], [4.57, 1.64, 21.98], [4.67, 5.99, 22.25], [6.14, 0.68, 22.21], [5.74, 8.48, 22.88], [5.12, 3.22, 23.08], [7.19, 9.91, 23.34], [3.52, 4.76, 23.46], [7.08, 5.93, 23.61], [3.59, 0.64, 23.33], [2.27, 3.09, 23.72], [1.26, 8.31, 23.74], [1.05, 0.58, 24.46], [2.51, 6.07, 24.75], [2.54, 1.62, 24.88], [0.86, 6.93, 24.94], [4.66, 8.79, 24.97], [5.91, 3.43, 24.99], [6.33, 9.6, 25.15], [4.33, 4.39, 25.29], [5.15, 7.18, 25.76], [5.44, 1.71, 25.4], [6.94, 0.67, 26.05], [3.78, 5.95, 26.44], [5.61, 3.43, 27.54], [4.14, 9.75, 26.63], [1.09, 2.32, 26.23], [2.59, 7.43, 27.5], [4.2, 5.66, 28.49], [7.13, 0.25, 27.97], [1.4, 3.99, 27.37], [2.33, 9.48, 27.4], [2.94, 7.5, 50.08], [5.31, 6.63, 50.02], [5.37, 9.27, 50.38], [6.51, 7.48, 48.21], [6.57, 10.18, 48.15], [4.1, 5.69, 48.09], [2.92, 7.48, 46.05], [5.32, 6.63, 46.04], [5.32, 9.24, 46.11], [6.52, 7.48, 44.01], [6.52, 10.14, 44.01], [1.7, 9.23, 44.02], [2.91, 7.48, 41.95], [5.32, 6.62, 41.95], [5.31, 9.23, 41.95], [6.52, 7.48, 39.89], [6.52, 10.14, 39.89], [4.11, 5.7, 39.89], [2.91, 7.48, 37.83], [5.32, 6.62, 37.83], [5.31, 9.23, 37.83], [6.52, 7.48, 35.76], [6.52, 10.14, 35.76], [4.11, 5.7, 35.76], [2.91, 7.48, 33.7], [5.33, 6.63, 33.74], [5.32, 9.24, 33.71], [6.51, 7.53, 31.69], [6.52, 10.19, 31.63], [4.13, 5.69, 31.69], [3.01, 7.42, 29.48], [5.3, 6.71, 29.72], [5.3, 9.23, 29.6], [5.35, 3.97, 50.08], [0.5, 3.1, 50.02], [0.56, 5.74, 50.38], [1.7, 3.95, 48.21], [1.76, 6.65, 48.15], [6.51, 2.17, 48.09], [5.33, 3.95, 46.05], [0.51, 3.1, 46.04], [0.51, 5.71, 46.11], [1.71, 3.95, 44.01], [1.71, 6.62, 44.01], [4.11, 5.7, 44.02], [5.32, 3.95, 41.95], [0.51, 3.09, 41.95], [0.5, 5.7, 41.95], [1.71, 3.95, 39.89], [1.71, 6.62, 39.89], [6.51, 2.17, 39.89], [5.32, 3.95, 37.83], [0.51, 3.09, 37.83], [0.5, 5.7, 37.83], [1.71, 3.95, 35.76], [1.71, 6.62, 35.76], [6.51, 2.17, 35.76], [5.33, 3.94, 33.7], [0.51, 3.08, 33.71], [0.51, 5.7, 33.68], [1.75, 3.94, 31.6], [1.74, 6.62, 31.63], [6.5, 2.25, 31.55], [5.21, 4.06, 29.13], [0.71, 3.17, 29.62], [0.43, 5.78, 29.64], [0.54, 0.44, 50.08], [2.9, 10.16, 50.02], [2.96, 2.22, 50.38], [4.1, 0.42, 48.21], [4.16, 3.13, 48.15], [1.7, 9.22, 48.09], [0.51, 0.43, 46.05], [2.92, 10.15, 46.04], [2.91, 2.18, 46.11], [4.11, 0.42, 44.01], [4.12, 3.09, 44.01], [6.51, 2.17, 44.02], [0.5, 0.42, 41.95], [2.91, 10.14, 41.95], [2.91, 2.17, 41.95], [4.11, 0.42, 39.89], [4.12, 3.09, 39.89], [1.7, 9.23, 39.89], [0.5, 0.42, 37.83], [2.91, 10.14, 37.83], [2.91, 2.17, 37.83], [4.11, 0.42, 35.76], [4.12, 3.09, 35.76], [1.7, 9.23, 35.76], [0.51, 0.45, 33.67], [2.92, 10.15, 33.72], [2.91, 2.18, 33.7], [4.15, 0.42, 31.69], [4.13, 3.09, 31.68], [1.72, 9.21, 31.62], [0.64, 0.59, 29.6], [2.91, 10.11, 29.62], [3.09, 2.13, 29.56]], "relaxed_positions_A": [[4.75, 9.12, 7.22], [6.07, 3.82, 7.22], [6.33, 9.99, 7.56], [4.5, 4.7, 7.57], [4.92, 7.53, 8.21], [5.9, 2.23, 8.22], [0.07, 0.66, 8.76], [3.53, 5.96, 8.76], [0.08, 4.67, 8.44], [3.53, 9.96, 8.44], [1.46, 2.1, 8.97], [2.14, 7.39, 8.98], [2.52, 4.59, 9.81], [1.08, 9.88, 9.81], [0.97, 3.57, 9.99], [2.63, 8.86, 9.99], [6.29, 6.94, 10.08], [4.53, 1.65, 10.08], [4.69, 6.04, 10.42], [6.14, 0.74, 10.42], [5.9, 8.44, 11.15], [4.93, 3.15, 11.15], [0.02, 9.98, 11.57], [3.59, 4.69, 11.57], [0.02, 5.95, 11.54], [3.59, 0.65, 11.54], [2.18, 3.14, 11.96], [1.42, 8.43, 11.96], [1.07, 0.7, 12.74], [2.53, 5.99, 12.74], [2.65, 1.64, 13.0], [0.96, 6.93, 13.0], [4.57, 8.95, 13.07], [6.26, 3.65, 13.07], [6.14, 9.89, 13.33], [4.68, 4.6, 13.33], [4.99, 7.46, 14.13], [5.84, 2.17, 14.13], [0.0, 0.6, 14.52], [3.61, 5.89, 14.52], [0.0, 4.64, 14.52], [3.61, 9.94, 14.52], [1.38, 2.17, 14.92], [2.23, 7.46, 14.92], [2.53, 4.6, 15.71], [1.07, 9.89, 15.71], [0.96, 3.65, 15.97], [2.65, 8.95, 15.97], [6.26, 6.93, 16.04], [4.57, 1.64, 16.04], [4.68, 5.99, 16.3], [6.14, 0.7, 16.3], [5.84, 8.42, 17.1], [4.99, 3.13, 17.1], [0.0, 9.99, 17.49], [3.61, 4.7, 17.49], [0.0, 5.94, 17.49], [3.61, 0.65, 17.49], [2.23, 3.13, 17.89], [1.38, 8.42, 17.89], [1.07, 0.7, 18.68], [2.53, 5.99, 18.68], [2.65, 1.64, 18.94], [0.96, 6.93, 18.94], [4.57, 8.95, 19.01], [6.26, 3.65, 19.01], [6.14, 9.89, 19.27], [4.68, 4.6, 19.27], [4.99, 7.46, 20.07], [5.84, 2.17, 20.07], [0.0, 0.6, 20.46], [3.61, 5.89, 20.46], [0.0, 4.64, 20.46], [3.61, 9.94, 20.46], [1.38, 2.17, 20.86], [2.23, 7.46, 20.86], [2.53, 4.6, 21.65], [1.07, 9.89, 21.65], [0.96, 3.65, 21.91], [2.65, 8.95, 21.91], [6.26, 6.93, 21.98], [4.57, 1.64, 21.98], [4.68, 5.98, 22.25], [6.15, 0.72, 22.22], [5.75, 8.47, 22.87], [5.04, 3.18, 23.05], [7.17, 9.93, 23.35], [3.56, 4.74, 23.48], [7.13, 5.95, 23.59], [3.61, 0.65, 23.36], [2.26, 3.12, 23.81], [1.26, 8.34, 23.77], [1.06, 0.58, 24.47], [2.55, 6.09, 24.75], [2.55, 1.61, 24.9], [0.89, 6.93, 24.93], [4.62, 8.8, 25.0], [6.07, 3.51, 24.92], [6.22, 9.72, 25.11], [4.55, 4.52, 25.29], [5.18, 7.27, 25.86], [5.47, 1.95, 25.64], [6.88, 0.7, 26.11], [3.82, 5.97, 26.48], [5.96, 2.6, 28.68], [4.04, 9.76, 26.63], [1.1, 2.23, 26.29], [2.51, 7.4, 27.5], [4.16, 5.54, 28.48], [6.98, 0.0, 27.97], [1.02, 4.01, 27.22], [2.22, 9.51, 27.4], [2.86, 7.63, 50.06], [5.23, 6.75, 50.0], [5.29, 9.4, 50.36], [6.43, 7.61, 48.19], [6.49, 10.31, 48.13], [4.02, 5.82, 48.07], [2.84, 7.61, 46.03], [5.24, 6.75, 46.02], [5.24, 9.36, 46.09], [6.44, 7.61, 43.99], [6.44, 10.27, 43.99], [1.62, 9.35, 44.0], [2.83, 7.61, 41.93], [5.24, 6.74, 41.93], [5.23, 9.35, 41.93], [6.44, 7.61, 39.87], [6.44, 10.27, 39.87], [4.03, 5.82, 39.87], [2.83, 7.61, 37.81], [5.24, 6.74, 37.81], [5.23, 9.35, 37.81], [6.44, 7.61, 35.74], [6.44, 10.27, 35.74], [4.03, 5.82, 35.74], [2.82, 7.61, 33.68], [5.24, 6.76, 33.7], [5.22, 9.37, 33.69], [6.43, 7.64, 31.65], [6.41, 10.27, 31.59], [4.03, 5.82, 31.69], [2.93, 7.48, 29.43], [5.2, 6.81, 29.66], [5.13, 9.32, 29.65], [5.27, 4.1, 50.06], [0.41, 3.23, 50.0], [0.48, 5.87, 50.36], [1.62, 4.08, 48.19], [1.68, 6.78, 48.13], [6.43, 2.29, 48.07], [5.24, 4.08, 46.03], [0.43, 3.22, 46.02], [0.43, 5.83, 46.09], [1.63, 4.08, 43.99], [1.63, 6.74, 43.99], [4.03, 5.82, 44.0], [5.23, 4.08, 41.93], [0.43, 3.21, 41.93], [0.42, 5.82, 41.93], [1.63, 4.08, 39.87], [1.63, 6.74, 39.87], [6.43, 2.3, 39.87], [5.23, 4.08, 37.81], [0.43, 3.21, 37.81], [0.42, 5.82, 37.81], [1.63, 4.08, 35.74], [1.63, 6.74, 35.74], [6.43, 2.3, 35.74], [5.24, 4.07, 33.7], [0.42, 3.21, 33.69], [0.43, 5.82, 33.67], [1.66, 4.04, 31.57], [1.63, 6.7, 31.58], [6.43, 2.31, 31.65], [5.03, 4.01, 29.42], [0.45, 3.17, 29.54], [0.25, 5.77, 29.68], [0.46, 0.57, 50.06], [2.82, 10.28, 50.0], [2.88, 2.34, 50.36], [4.02, 0.55, 48.19], [4.08, 3.25, 48.13], [1.62, 9.35, 48.07], [0.43, 0.55, 46.03], [2.84, 10.28, 46.02], [2.83, 2.31, 46.09], [4.03, 0.55, 43.99], [4.03, 3.21, 43.99], [6.43, 2.3, 44.0], [0.42, 0.55, 41.93], [2.83, 10.27, 41.93], [2.82, 2.3, 41.93], [4.03, 0.55, 39.87], [4.03, 3.21, 39.87], [1.62, 9.35, 39.87], [0.42, 0.55, 37.81], [2.83, 10.27, 37.81], [2.82, 2.3, 37.81], [4.03, 0.55, 35.74], [4.03, 3.21, 35.74], [1.62, 9.35, 35.74], [0.43, 0.53, 33.67], [2.81, 10.28, 33.67], [2.82, 2.3, 33.68], [4.01, 0.58, 31.62], [4.03, 3.22, 31.6], [1.62, 9.31, 31.59], [0.44, 0.63, 29.55], [2.77, 10.18, 29.58], [2.85, 2.24, 29.45]], "largest_force_eV_per_A": 0.163}, "notes_on_the_results": {"warnings": ["MgTe₂O₅'s bare levels, and so the dipole, are those of its partly filled plane, and may be far from a real surface's. So may the line-up, where the crystals hardly bond.", "Alone, the slab of NbFeSb has states deep in its gap, as a face that isn't fully reconstructed does. Its bare levels, the dipole and the work may therefore be far from a real surface's, and so may the line-up where the crystals hardly bond.", "The joined cell has next to no gap in r²SCAN, so the offsets depend on how the states there are filled.", "The joined cell has rearranged, moving an atom of O in MgTe₂O₅ by 3.3 Å, and another search could end elsewhere.", "The crystals have begun to react or mix, and the values include that. These atoms have lost at least half of their shortest bonds to their own crystal, and are bonded to the other: 3 O of MgTe₂O₅ (from Te to Nb) and 1 Te of MgTe₂O₅ (from O to Fe)."]}, "run_times": ["structure search with the learned potential PET-MAD and D3 (211 atoms): 624 s on 16 vCPUs (AMD EPYC).", "r²SCAN+rVV10 potentials and edges of a bulk crystal in our DFT code, 2 runs (3 to 32 atoms): 3 to 8 s each on 16 vCPUs (AMD EPYC).", "HSE06 band edges of a bulk crystal in our DFT code (32 atoms): 12 s on 60 vCPUs (AMD EPYC).", "HSE06 band edges of a bulk crystal in our DFT code (3 atoms): 11 s on 16 vCPUs (AMD EPYC).", "r²SCAN+rVV10 relaxation of a slab in our DFT code, 3 runs (99 to 211 atoms): 112 to 1,964 s each on 16 vCPUs (Intel Xeon).", "r²SCAN+rVV10 single point of a slab in our DFT code, 3 runs (99 to 211 atoms): 158 to 322 s each on 16 vCPUs (Intel Xeon)."]}